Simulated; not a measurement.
{"formula": "CuCrTe4", "space_group": "P2/m", "property": "altermagnetism and spin splitting", "method": {"name": "r²SCAN+rVV10", "program": "dft", "known_error": "Its classing of a given order agreed with a second analysis for all 137 antiferromagnets in our tests, so it is as sure as the calculated order and structure."}, "notes": ["The values leave out spin–orbit coupling.", "The remaining notes are on the crystal's structure and ground state.", "r²SCAN+rVV10 can give a metal moments that are too large, or that the real one lacks, and can choose the wrong order."], "structure": {"cell": {"a": 5.566, "b": 3.954, "c": 7.132, "beta": 91.08}, "sites": [["Cu", "1a", 0, 0, 0], ["Cr", "1f", 0, 0.5, 0.5], ["Te", "2m", 0.297, 0, 0.374], ["Te", "2n", 0.2122, 0.5, 0.8454]], "relaxed_in": "r²SCAN+rVV10", "starting_structure": "a guess, made by putting other elements into another crystal's structure, and relaxing or resizing it with learned potentials"}, "values": {"is_altermagnet": false, "largest_spin_moment_within_a_sphere_μB": 3.07}, "ground_state": {"method": "r²SCAN+rVV10", "program": "dft", "energy_above_hull_meV_per_atom": 25, "magnetic_order": "antiferromagnetic"}, "notes_on_the_results": {"notes": ["In the calculated order, spins are parallel out to 3.95 Å, and opposed in all of the Cr–Cr pairs at 5.57 Å and in all at 6.83 Å. The real crystal's pattern can be another.", "It isn't an altermagnet, since a translation takes one spin's atoms to the other's, which makes the two spins' bands the same at every k-point. None of the orders that were searched is one."]}}